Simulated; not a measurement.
{"title": "Ordered monolayers of R–PO(OH)₂ (R = 12,12,12-trifluorododecyl) on bare GaN(10-10)", "method": "Plane-wave PAW DFT in VASP 6.6.1, at 0 K with no vibrations. rev-vdW-DF2 relaxed the structures, and r²SCAN+rVV10, optB88-vdW and BEEF-vdW are single points on those. The three vdW-DFs use VASP's recommended PAW datasets at 500 eV, and r²SCAN+rVV10 harder ones at 600 eV. The single points have real-space projectors, a dipole correction and on a metal a finer mesh of k-points than the relaxations. Smearing is Gaussian, of 0.15 eV on a metal and otherwise 0.03, and energies are extrapolated to none. At each density, rigid molecules with extended chains were packed from random starts, the learned potential PET-MAD-S with D3 relaxed and varied the best of those, and DFT relaxed the lowest few. The free molecule is the lowest of up to four conformers, with its chain extended. A second search on the potential began from the lowest arrangements of the heads and their protons that it had found with ethyl tails.", "known_errors": "This kind of calculation missed our marks against measured monolayers, each of which was compared at its measured density, or else at the one with the lowest energy per molecule. For 33 layers the change of work function was off by 0.5 to 0.6 eV (69 to 87%, by the functional), mostly too negative, which is about as poor as guessing one value. Only 8 of those were measured from a clean face, and there rev-vdW-DF2 was off by 0.4 eV (56%). The tilts of 22 were off by 23° (109%), mostly too large. The thicknesses of 13 were off by 18%, and the densities of 18 by 19%, both mostly too small. The energies are unchecked. A second, harder search of 55 random layers found a packing over 0.1 eV lower for 3 of them, by up to 0.3 eV (16%). It moved their changes of work function, which depend strongly on the packing, by about 0.14 eV (12%) on average, and by up to 1.6 eV. Finer k-points moved 16 layers' energies by at most 0.02 eV (0.3% on average). The layer is a perfect crystal with at most three molecules in its cell, on a flat face. So small a cell can space the heads unevenly, which overstates a layer's crowding. A real layer has disordered chains, domains and pinholes, and may rebuild the face, as thiolates do on Cu, Ag and Au by binding adatoms. The search started from the stated form of the head, with acidic protons free to move, so another form may be lower. No barrier to forming the layer, or to its falling apart, was calculated. The energies leave out the entropy that a gas loses on binding, and any solvent, so they don't by themselves say which density forms. ", "face": {"name": "bare GaN(10-10)", "made": "The slab was cut from the bulk crystal, with 4 bilayers and a bare, relaxed back. The lowest 2 are held. It keeps the lattice constants of r²SCAN+rVV10, and was relaxed again in each layer's own cell."}, "molecule": {"formula": "C₁₂H₂₄F₃O₃P", "smiles": "OP(=O)(O)CCCCCCCCCCCC(F)(F)F", "R": "12,12,12-trifluorododecyl"}, "equation": "R–PO(OH)₂ → RPO₃H* + H*", "notation": "* marks what is on the face, and a negative energy is downhill from the clean face and the gas. The H* is on one of the face's anions. A tilt is from the face's normal, and the thickness runs from the clean face's highest atom to each molecule's highest, both other than H, and is averaged over the cell's molecules. The change of work function is that of the vacuum level over the face, against that under the slab. It leaves out band bending.", "layers": [{"molecules_per_nm²": 4.06, "area_per_molecule_Å²": 24.7, "molecules_in_the_cell": 2, "k_points": "2×3", "energy_of_the_equation_per_molecule_eV": {"rev-vdW-DF2": -5.17, "r²SCAN+rVV10": -5.54, "optB88-vdW": -5.79, "BEEF-vdW": -4.71}, "energy_per_area_in_rev-vdW-DF2_eV_per_nm²": -21.0, "change_of_work_function_eV": {"rev-vdW-DF2": 2.06, "r²SCAN+rVV10": 2.2, "optB88-vdW": 2.09, "BEEF-vdW": 2.26}, "tilt_of_each_tail_degrees": [47, 39], "thickness_Å": 15.6, "gauche_bonds_within_the_cell's_tails": 0, "each_molecule's_bonds_to_the_face_Å": ["O–Ga 1.87", "O–Ga 1.85, O–Ga 1.87"], "packings_relaxed_with_the_potential": 480, "DFT's_other_packings_above_it_eV_per_molecule": [0.01, 0.06, 0.11], "notes_on_the_results": {"doubts": ["Protons moved as it relaxed. In each cell the molecules have given 3 to the face, where by the equation they give 2. The values are of the relaxed structure."]}}, {"molecules_per_nm²": 3.04, "area_per_molecule_Å²": 32.9, "molecules_in_the_cell": 1, "k_points": "3×3", "energy_of_the_equation_per_molecule_eV": {"rev-vdW-DF2": -6.06, "r²SCAN+rVV10": -6.49, "optB88-vdW": -6.64, "BEEF-vdW": -5.69}, "energy_per_area_in_rev-vdW-DF2_eV_per_nm²": -18.4, "change_of_work_function_eV": {"rev-vdW-DF2": 1.11, "r²SCAN+rVV10": 1.24, "optB88-vdW": 1.14, "BEEF-vdW": 1.3}, "tilt_of_each_tail_degrees": [54], "thickness_Å": 12.9, "gauche_bonds_within_the_cell's_tails": 0, "each_molecule's_bonds_to_the_face_Å": ["O–Ga 1.84, O–Ga 1.85"], "packings_relaxed_with_the_potential": 240, "DFT's_other_packings_above_it_eV_per_molecule": [0.03, 0.08], "notes_on_the_results": {"doubts": ["Protons moved as it relaxed. In each cell the molecules have given 2 to the face, where by the equation they give 1. The values are of the relaxed structure."]}}, {"molecules_per_nm²": 2.43, "area_per_molecule_Å²": 41.1, "molecules_in_the_cell": 2, "k_points": "1×3", "energy_of_the_equation_per_molecule_eV": {"rev-vdW-DF2": -5.98, "r²SCAN+rVV10": -6.4, "optB88-vdW": -6.56, "BEEF-vdW": -5.64}, "energy_per_area_in_rev-vdW-DF2_eV_per_nm²": -14.5, "change_of_work_function_eV": {"rev-vdW-DF2": 0.99, "r²SCAN+rVV10": 1.11, "optB88-vdW": 1.02, "BEEF-vdW": 1.14}, "tilt_of_each_tail_degrees": [63, 64], "thickness_Å": 10.8, "gauche_bonds_within_the_cell's_tails": 0, "each_molecule's_bonds_to_the_face_Å": ["O–Ga 1.84, O–Ga 1.86", "O–Ga 1.85, O–Ga 1.87"], "packings_relaxed_with_the_potential": 479, "DFT's_other_packings_above_it_eV_per_molecule": [0.05, 0.08], "notes_on_the_results": {"doubts": ["Protons moved as it relaxed. In each cell the molecules have given 4 to the face, where by the equation they give 2. The values are of the relaxed structure."]}}], "between_the_densities": {"molecules_per_nm²_with_the_lowest_energy_per_molecule": {"rev-vdW-DF2": 3.04, "r²SCAN+rVV10": 3.04, "optB88-vdW": 3.04, "BEEF-vdW": 3.04}, "one_density_is_within_0.05_eV_of_the_lowest_in_every_method": true, "energy_of_each_added_molecule_eV": {"from 2.43 to 3.04 per nm²": {"rev-vdW-DF2": -6.4, "r²SCAN+rVV10": -6.8, "optB88-vdW": -6.9, "BEEF-vdW": -5.9}, "from 3.04 to 4.06 per nm²": {"rev-vdW-DF2": -2.5, "r²SCAN+rVV10": -2.7, "optB88-vdW": -3.2, "BEEF-vdW": -1.8}}, "note": "An added molecule's energy is a small difference between two layers, which magnifies their errors several times."}, "structure_of_one_layer": {"molecules_per_nm²": 4.06, "cell_Å": [[8.376, 4.547, 0.0], [-2.469, 4.547, 0.0], [0.0, 0.0, 48.0]], "atoms_Å": ["Ga 4.11 2.42 1.25 held", "N 3.26 3.99 1.00 held", "Ga 4.36 5.29 1.80 held", "N 3.43 7.00 1.88 held", "Ga 5.57 3.05 3.78 held", "N 4.65 4.75 3.73 held", "Ga 5.75 6.06 4.62 held", "N 4.81 7.78 4.65 held", "Ga 4.51 8.34 6.52", "N 6.05 5.52 6.51", "Ga -1.23 2.28 7.44", "N -2.17 4.00 7.45", "Ga -2.48 4.57 9.31", "N -0.93 1.73 9.31", "Ga 0.19 3.05 10.21", "N -0.76 4.73 10.13", "Ga 6.90 3.93 1.25 held", "N 6.05 5.51 1.00 held", "Ga -1.23 2.26 1.80 held", "N -2.16 3.97 1.88 held", "Ga -0.01 0.02 3.78 held", "N -0.94 1.72 3.73 held", "Ga 0.16 3.03 4.62 held", "N -0.77 4.75 4.65 held", "Ga -1.08 5.31 6.51", "N 0.45 2.47 6.49", "Ga 1.56 3.79 7.40", "N 0.63 5.50 7.41", "Ga 0.32 6.06 9.25", "N 1.86 3.22 9.23", "Ga 2.93 4.52 10.19", "N 2.03 6.23 10.15", "Ga 1.32 0.90 1.25 held", "N 0.46 2.48 1.00 held", "Ga 1.56 3.78 1.80 held", "N 0.64 5.49 1.88 held", "Ga 2.78 1.54 3.78 held", "N 1.86 3.24 3.73 held", "Ga 2.95 4.55 4.62 held", "N 2.02 6.26 4.65 held", "Ga 1.72 6.83 6.51", "N 3.26 4.00 6.49", "Ga 4.35 5.31 7.44", "N 3.42 7.03 7.45", "Ga 3.10 7.59 9.30", "N 4.65 4.75 9.31", "Ga 5.75 6.07 10.22", "N 4.82 7.77 10.19", "O 4.20 6.68 13.06", "P 5.46 5.88 13.27", "O 6.22 5.51 11.94", "O 5.23 4.47 14.00", "C 6.61 6.80 14.31", "C 5.95 7.32 15.59", "C 6.76 8.42 16.28", "C 6.02 9.05 17.45", "C 6.76 10.24 18.08", "C 5.98 10.91 19.21", "C 6.70 12.14 19.78", "C 5.95 12.82 20.92", "C 6.68 14.07 21.43", "C 5.98 14.75 22.60", "C 6.75 15.99 23.06", "C 6.19 16.63 24.30", "F 6.75 17.87 24.53", "F 4.84 16.83 24.22", "F 6.42 15.88 25.42", "H 5.73 3.69 13.62", "H 6.98 7.64 13.69", "H 7.49 6.17 14.52", "H 4.96 7.73 15.34", "H 5.77 6.48 16.29", "H 7.74 8.02 16.63", "H 7.00 9.20 15.54", "H 5.82 8.29 18.23", "H 5.02 9.39 17.10", "H 6.97 10.99 17.29", "H 7.75 9.90 18.45", "H 4.98 11.21 18.84", "H 5.80 10.18 20.02", "H 6.87 12.87 18.96", "H 7.71 11.84 20.13", "H 5.82 12.11 21.76", "H 4.93 13.09 20.59", "H 6.79 14.79 20.59", "H 7.71 13.80 21.73", "H 4.95 15.04 22.31", "H 5.88 14.05 23.44", "H 6.76 16.76 22.26", "H 7.80 15.74 23.28", "O 0.62 2.89 12.02", "P 2.09 2.80 12.60", "O 3.00 3.91 11.93", "O 2.66 1.42 12.37", "C 2.09 3.20 14.35", "C 1.87 4.66 14.78", "C 2.42 4.88 16.19", "C 2.19 6.30 16.73", "C 2.85 6.53 18.09", "C 2.53 7.88 18.71", "C 3.19 8.10 20.07", "C 2.79 9.42 20.74", "C 3.44 9.62 22.11", "C 2.96 10.88 22.82", "C 3.55 11.00 24.23", "C 3.10 12.23 24.96", "F 3.60 12.31 26.22", "F 3.48 13.39 24.31", "F 1.73 12.30 25.08", "H 1.73 0.53 11.12", "H 3.10 2.88 14.66", "H 1.37 2.51 14.84", "H 2.38 5.33 14.07", "H 0.79 4.91 14.72", "H 1.97 4.15 16.89", "H 3.50 4.66 16.18", "H 1.11 6.49 16.82", "H 2.58 7.04 16.00", "H 3.95 6.42 17.99", "H 2.54 5.73 18.79", "H 2.84 8.69 18.01", "H 1.43 7.98 18.82", "H 4.29 8.07 19.96", "H 2.93 7.26 20.74", "H 1.69 9.45 20.85", "H 3.04 10.27 20.08", "H 4.54 9.65 22.00", "H 3.23 8.74 22.75", "H 3.22 11.77 22.23", "H 1.86 10.85 22.90", "H 4.65 11.03 24.21", "H 3.26 10.13 24.85", "H 4.63 8.04 11.17", "H 1.79 6.44 11.14"]}, "run_times": ["rev-vdW-DF2 relaxation of a molecule in VASP, with the learned potential PET-MAD-S choosing the steps, 4 runs (43 atoms): 434 to 1,027 s each on 32 vCPUs (AMD EPYC).", "single points of a molecule in VASP, in rev-vdW-DF2, optB88-vdW, BEEF-vdW (43 atoms): 532 s on 32 vCPUs (AMD EPYC).", "single points of a molecule in VASP, in r²SCAN+rVV10 (43 atoms): 418 s on 32 vCPUs (AMD EPYC).", "search over packings with the learned potential PET-MAD-S and D3, 20 runs (74 to 166 atoms): 721 to 2,266 s each on 32 vCPUs (AMD EPYC, Intel Xeon).", "rev-vdW-DF2 relaxation in VASP, with the learned potential PET-MAD-S choosing the steps, 12 runs (75 to 166 atoms): 410 to 2,442 s each on 32 vCPUs (AMD EPYC, Intel Xeon).", "rev-vdW-DF2 relaxation in VASP, with the learned potential PET-MAD-S choosing the steps, 6 runs (32 to 48 atoms): 432 to 861 s each on 16 vCPUs (AMD EPYC).", "single points in VASP, in rev-vdW-DF2, optB88-vdW, BEEF-vdW, 4 runs (75 to 166 atoms): 452 to 4,521 s each on 32 vCPUs (AMD EPYC, Intel Xeon).", "single points in VASP, in r²SCAN+rVV10, 6 runs (32 to 166 atoms): 1,277 to 8,357 s each on 32 vCPUs (AMD EPYC, Intel Xeon).", "single points in VASP, in rev-vdW-DF2, with spin, 3 runs (75 to 166 atoms): 437 to 2,234 s each on 32 vCPUs (AMD EPYC, Intel Xeon).", "single points in VASP, in rev-vdW-DF2, optB88-vdW, BEEF-vdW, 2 runs (32 to 48 atoms): 982 to 1,422 s each on 16 vCPUs (Intel Xeon).", "search over packings with the learned potential PET-MAD-S and D3, 10 runs (45 to 75 atoms): 197 to 543 s each on 16 vCPUs (AMD EPYC, Intel Xeon)."]}